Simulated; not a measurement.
{"series": "Wet etching by HF₂⁻, with 3 further water molecules: Si–GeH₃, with OH or GeH₃ on the centre", "what_changes": "the number of GeH₃ groups on the centre", "about": "These values are gathered from the members' own records, and the series may have further members that aren't given here. A pair of members is compared in the methods that have both. The methods disagree on it if two put it in opposite orders, each by more than any stated margin, and it's otherwise too close to tell if one is within that margin. Signs are counted likewise. A percentage is null where the mean size is within the margin. Agreement between methods doesn't show that they're right.", "quantities": [{"quantity": "the free-energy barrier at 25 °C, in kJ/mol, as the largest rise from the separate reactants, their complex or an intermediate", "methods_and_checks": ["Each cluster is a free molecule, whose name gives the bond that breaks after a dash, or as atoms 1 and 2 of its SMILES, and one step's rate isn't a film's etch rate. The functionals' values are def2-TZVPD single points by PySCF 2.15.1, in SMD water unless another continuum is named, on B3LYP-D4's structures, which a learned potential proposed, and with B3LYP-D4's vibrations. Any CCSD(T) is Psi4 1.11's DLPNO, with MP2's correction to the basis limit and ωB97M-V's solvation. The separate reactants are the cluster alone, and the etchant with its waters, each at 1 mol/L but for water, which is pure. Every method's barrier is along the path whose top is the lowest found by ωB97M-V, though it may start from a minimum beside that path, and every method's highest free energy is on that same path, which needn't be the lowest by the other methods. These calculations missed their check against measurements. ωB97M-V's barriers are 13 kJ/mol (17%) off on average for molecules in water, and order 49 of 53 clearly different pairs rightly, but its differences are about as far off as the measured ones are large. Against films' etch rates it's 27 kJ/mol (30%) off for Si, Ge and their compounds, and 44 (54%) too low for metals' oxides. It orders only 24 of 35 clear pairs of films rightly, and wrongly makes nitride faster than silica in dilute HF, and Ge slower than Si in H₂O₂."], "members": [{"member": "Si(OH)₃–GeH₃", "note": "Associative.", "ωB97M-V": 50.0, "PBE0-D3(BJ)": 54.0, "r²SCAN-D4": 44.1, "LC-ωPBE-D3(BJ)": 72.9, "ωB97M-V in C-PCM": 47.2}, {"member": "Si(GeH₃)(OH)₂–GeH₃", "note": "Associative.", "ωB97M-V": 60.7, "PBE0-D3(BJ)": 62.8, "r²SCAN-D4": 54.0, "LC-ωPBE-D3(BJ)": 71.0, "CCSD(T)": 72.2, "ωB97M-V in C-PCM": 54.7}, {"member": "Si(GeH₃)₂(OH)–GeH₃", "note": "Associative. Its record lists a doubt.", "ωB97M-V": 75.8, "PBE0-D3(BJ)": 73.8, "r²SCAN-D4": 60.4, "LC-ωPBE-D3(BJ)": 94.7, "ωB97M-V in C-PCM": 67.9}, {"member": "Si(GeH₃)₃–GeH₃", "note": "Associative.", "ωB97M-V": 108.4, "PBE0-D3(BJ)": 119.4, "r²SCAN-D4": 110.8, "LC-ωPBE-D3(BJ)": 134.3, "ωB97M-V in C-PCM": 104.3}], "agreement": {"margin": 4.0, "all methods": {"on_each_member's_sign": {"agree": 4, "disagree": 0}, "on_each_pair's_order": {"agree": 5, "disagree": 0, "too_close_to_tell": 1}}, "PBE0-D3(BJ) against ωB97M-V": {"on_each_member's_sign": {"agree": 4, "disagree": 0}, "on_each_pair's_order": {"agree": 6, "disagree": 0}, "mean_difference": 3.77, "mean_absolute_difference_as_percent_of_the_mean_size": 6.5, "mean_absolute_difference_in_changes_between_members_as_percent_of_their_mean_size": 21.5}, "r²SCAN-D4 against ωB97M-V": {"on_each_member's_sign": {"agree": 4, "disagree": 0}, "on_each_pair's_order": {"agree": 6, "disagree": 0}, "mean_difference": -6.4, "mean_absolute_difference_as_percent_of_the_mean_size": 10.3, "mean_absolute_difference_in_changes_between_members_as_percent_of_their_mean_size": 28.5}, "LC-ωPBE-D3(BJ) against ωB97M-V": {"on_each_member's_sign": {"agree": 4, "disagree": 0}, "on_each_pair's_order": {"agree": 5, "disagree": 0, "too_close_to_tell": 1}, "mean_difference": 19.5, "mean_absolute_difference_as_percent_of_the_mean_size": 26.4, "mean_absolute_difference_in_changes_between_members_as_percent_of_their_mean_size": 26.7}, "ωB97M-V in C-PCM against ωB97M-V": {"on_each_member's_sign": {"agree": 4, "disagree": 0}, "on_each_pair's_order": {"agree": 6, "disagree": 0}, "mean_difference": -5.2, "mean_absolute_difference_as_percent_of_the_mean_size": 7.1, "mean_absolute_difference_in_changes_between_members_as_percent_of_their_mean_size": 9.0}}}, {"quantity": "the path's highest free energy above the separate reactants at 25 °C, in kJ/mol", "methods_and_checks": ["Each cluster is a free molecule, whose name gives the bond that breaks after a dash, or as atoms 1 and 2 of its SMILES, and one step's rate isn't a film's etch rate. The functionals' values are def2-TZVPD single points by PySCF 2.15.1, in SMD water unless another continuum is named, on B3LYP-D4's structures, which a learned potential proposed, and with B3LYP-D4's vibrations. Any CCSD(T) is Psi4 1.11's DLPNO, with MP2's correction to the basis limit and ωB97M-V's solvation. The separate reactants are the cluster alone, and the etchant with its waters, each at 1 mol/L but for water, which is pure. Every method's barrier is along the path whose top is the lowest found by ωB97M-V, though it may start from a minimum beside that path, and every method's highest free energy is on that same path, which needn't be the lowest by the other methods. These calculations missed their check against measurements. ωB97M-V's barriers are 13 kJ/mol (17%) off on average for molecules in water, and order 49 of 53 clearly different pairs rightly, but its differences are about as far off as the measured ones are large. Against films' etch rates it's 27 kJ/mol (30%) off for Si, Ge and their compounds, and 44 (54%) too low for metals' oxides. It orders only 24 of 35 clear pairs of films rightly, and wrongly makes nitride faster than silica in dilute HF, and Ge slower than Si in H₂O₂."], "members": [{"member": "Si(OH)₃–GeH₃", "ωB97M-V": 50.0, "PBE0-D3(BJ)": 54.0, "r²SCAN-D4": 44.1, "LC-ωPBE-D3(BJ)": 72.9, "ωB97M-V in C-PCM": 47.2}, {"member": "Si(GeH₃)(OH)₂–GeH₃", "ωB97M-V": 60.7, "PBE0-D3(BJ)": 62.8, "r²SCAN-D4": 54.0, "LC-ωPBE-D3(BJ)": 71.0, "CCSD(T)": 72.2, "ωB97M-V in C-PCM": 54.7}, {"member": "Si(GeH₃)₂(OH)–GeH₃", "ωB97M-V": 75.8, "PBE0-D3(BJ)": 73.8, "r²SCAN-D4": 60.4, "LC-ωPBE-D3(BJ)": 94.7, "ωB97M-V in C-PCM": 67.9}, {"member": "Si(GeH₃)₃–GeH₃", "ωB97M-V": 108.4, "PBE0-D3(BJ)": 119.4, "r²SCAN-D4": 110.8, "LC-ωPBE-D3(BJ)": 134.3, "ωB97M-V in C-PCM": 104.3}], "agreement": {"margin": 4.0, "all methods": {"on_each_member's_sign": {"agree": 4, "disagree": 0}, "on_each_pair's_order": {"agree": 5, "disagree": 0, "too_close_to_tell": 1}}, "PBE0-D3(BJ) against ωB97M-V": {"on_each_member's_sign": {"agree": 4, "disagree": 0}, "on_each_pair's_order": {"agree": 6, "disagree": 0}, "mean_difference": 3.77, "mean_absolute_difference_as_percent_of_the_mean_size": 6.5, "mean_absolute_difference_in_changes_between_members_as_percent_of_their_mean_size": 21.5}, "r²SCAN-D4 against ωB97M-V": {"on_each_member's_sign": {"agree": 4, "disagree": 0}, "on_each_pair's_order": {"agree": 6, "disagree": 0}, "mean_difference": -6.4, "mean_absolute_difference_as_percent_of_the_mean_size": 10.3, "mean_absolute_difference_in_changes_between_members_as_percent_of_their_mean_size": 28.5}, "LC-ωPBE-D3(BJ) against ωB97M-V": {"on_each_member's_sign": {"agree": 4, "disagree": 0}, "on_each_pair's_order": {"agree": 5, "disagree": 0, "too_close_to_tell": 1}, "mean_difference": 19.5, "mean_absolute_difference_as_percent_of_the_mean_size": 26.4, "mean_absolute_difference_in_changes_between_members_as_percent_of_their_mean_size": 26.7}, "ωB97M-V in C-PCM against ωB97M-V": {"on_each_member's_sign": {"agree": 4, "disagree": 0}, "on_each_pair's_order": {"agree": 6, "disagree": 0}, "mean_difference": -5.2, "mean_absolute_difference_as_percent_of_the_mean_size": 7.1, "mean_absolute_difference_in_changes_between_members_as_percent_of_their_mean_size": 9.0}}}]}